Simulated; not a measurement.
{"subject": "Segregation of P to the Σ5 (210)[001] symmetric tilt boundary of Mo (bcc)", "series": ["Guests at the Σ5 (210)[001] symmetric tilt boundary of Mo (bcc), in which the guest changes", "P at the grain boundaries of Mo (bcc), in which the boundary changes", "P at the Σ5 (210)[001] symmetric tilt boundary of bcc metals, in which the host changes"], "method": "Plane-wave PAW r²SCAN, at a cutoff of 450 eV, with no spin–orbit coupling, zero-point energy or entropy. The periodic cell has 146 sites and one guest for every 0.89 nm² of the boundary, 7.0 Å from its images. Its size is fixed, and its second boundary, whose atoms are held, is 13.1 Å away. The learned potential PET-MAD proposed forms at the boundary from 94 starts. r²SCAN relaxed 8 of those forms, mostly the likeliest to be lowest. The perfect crystal, in a cell of 128 sites, was searched likewise. The starts had the guest both on sites and in holes, and an atom that it replaces goes to the perfect crystal. A guest beside a vacancy wasn't tried, and a large one may lie lower there. Relaxations ran to 0.015 eV/Å, looser than the program's default, on 4 k-points with a Gaussian smearing of 0.25 eV. Each energy is a single point on 24 k-points, at a smearing of 0.15 eV, with a search for lower electronic states, extrapolated to no smearing. In those the program solves a few k-points and interpolates to the rest, which isn't its default, and the search's trials take a coarser mesh. The other cells' meshes are about as dense. The other methods are such single points on r²SCAN's lowest structures, scaled to their own volume of Mo: PBEsol (300 eV, lengths × 0.9932) and RPBE (300 eV, lengths × 1.008). Neighbours are an element's atoms up to 1.25 times as far as its nearest. A segregation energy is a form's energy less that of the guest's lowest form in the perfect crystal, so a negative one means that the boundary binds it. Whether the guest would dissolve or precipitate isn't tested.", "known_errors": "In our tests on 14 cases in metals, twice the area moved the lowest segregation energy by 0.04 eV on average (6% of the mean size, and at most 0.20 eV), and the change in the work of separation by 0.05 eV on average (5% of the mean size, and at most 0.39 eV). Harder searches on other potentials found a form over 0.05 eV lower, in the bulk or at the boundary, in none of 40 random cases, and on the faces in 1 of 40.", "lab_check": "This sort missed its lab check, of segregation energies in metals. Differences between guests' enthalpies in one metal were off by 0.43 eV, or 139% of their measured size. The median of three of our higher-energy boundaries stood for a polycrystal. Ours is the lowest site's energy at 0 K, while a measurement is made hot, and averages over many sites.", "clean_boundary": {"method": "r²SCAN", "crystal": "bcc", "sigma": 5, "disorientation_deg": 36.87, "energy_J_m2": 2.16, "excess_volume_A": 0.24, "work_of_separation_J_m2": 4.6, "roomiest_hole_radius_A": 2.07, "roomiest_hole_radius_in_the_bulk_A": 1.76, "repeat_in_coincidence_cells": 4, "found_by": "A search of 8,089 trials on interatomic potentials, ranked by the learned PET-MAD, varied the grains' slide, the boundary's number of atoms and its repeat, at the crystal's composition. r²SCAN relaxed the lowest candidates, and this is the lowest of those that ended soundly, or the simplest that ties with it. Another form lies within 3% of its energy."}, "in_the_perfect_crystal": [{"form": "in place of Mo", "r²SCAN": {"site_without_the_guest": {"neighbours": "14 Mo at a mean 2.91 Å", "Voronoi_volume_A3": 15.6}, "guest_to_neighbours_A": {"Mo": [2.72, 2.72, 2.72, 2.72, 2.72, 2.72, 2.72, 2.72, 3.14, 3.14, 3.14, 3.14, 3.14, 3.14]}, "guest_Voronoi_volume_A3": 15.5, "largest_move_of_the_host_A": 0.01, "guest_Bader_charge_e": -1.04}}], "at_the_boundary": [{"form": "in place of Mo, 0.6 Å from the plane", "such_places_per_nm2": 2.25, "r²SCAN": {"site_without_the_guest": {"neighbours": "9 Mo at a mean 2.73 Å", "Voronoi_volume_A3": 15.8}, "guest_off_that_site_A": 0.61, "guest_to_neighbours_A": {"Mo": [2.45, 2.48, 2.5, 2.5, 2.52, 2.56, 2.6, 2.62, 2.84, 2.85]}, "guest_Voronoi_volume_A3": 12.9, "largest_move_of_the_host_A": 0.86, "guest_Bader_charge_e": -1.22, "segregation_energy_eV": -2.47}}, {"form": "in place of Mo, 0.6 Å from the plane", "such_places_per_nm2": 2.25, "r²SCAN": {"site_without_the_guest": {"neighbours": "9 Mo at a mean 2.75 Å", "Voronoi_volume_A3": 16.4}, "guest_off_that_site_A": 0.83, "guest_to_neighbours_A": {"Mo": [2.45, 2.49, 2.49, 2.51, 2.51, 2.55, 2.61, 2.62, 2.84, 2.85]}, "guest_Voronoi_volume_A3": 12.9, "largest_move_of_the_host_A": 0.82, "guest_Bader_charge_e": -1.22, "segregation_energy_eV": -2.45}}, {"form": "in place of Mo, 0.6 Å from the plane", "such_places_per_nm2": 1.13, "r²SCAN": {"site_without_the_guest": {"neighbours": "8 Mo at a mean 2.70 Å", "Voronoi_volume_A3": 16.4}, "guest_off_that_site_A": 1.14, "guest_to_neighbours_A": {"Mo": [2.45, 2.48, 2.5, 2.5, 2.52, 2.55, 2.6, 2.63, 2.84, 2.84]}, "guest_Voronoi_volume_A3": 12.9, "largest_move_of_the_host_A": 0.91, "guest_Bader_charge_e": -1.22, "segregation_energy_eV": -2.42}}, {"form": "interstitial, 1.1 Å from the plane", "such_places_per_nm2": 2.25, "r²SCAN": {"nearest_site_of_the_clean_cell_A": 1.81, "guest_to_neighbours_A": {"Mo": [2.31, 2.31, 2.36, 2.36, 2.42, 2.43, 2.43, 2.7]}, "guest_Voronoi_volume_A3": 11.4, "largest_move_of_the_host_A": 0.54, "guest_Bader_charge_e": -1.29, "segregation_energy_eV": -1.31}}, {"form": "interstitial, 1.1 Å from the plane", "such_places_per_nm2": 2.25, "r²SCAN": {"nearest_site_of_the_clean_cell_A": 1.58, "guest_to_neighbours_A": {"Mo": [2.31, 2.31, 2.36, 2.36, 2.42, 2.43, 2.43, 2.7]}, "guest_Voronoi_volume_A3": 11.4, "largest_move_of_the_host_A": 0.87, "guest_Bader_charge_e": -1.29, "segregation_energy_eV": -1.28}}, {"form": "interstitial, 1.1 Å from the plane", "such_places_per_nm2": 2.25, "r²SCAN": {"nearest_site_of_the_clean_cell_A": 1.3, "guest_to_neighbours_A": {"Mo": [2.31, 2.32, 2.36, 2.36, 2.42, 2.43, 2.43, 2.69]}, "guest_Voronoi_volume_A3": 11.4, "largest_move_of_the_host_A": 1.21, "guest_Bader_charge_e": -1.29, "segregation_energy_eV": -1.27}}, {"form": "in place of Mo, 2.5 Å from the plane (the tightest site)", "such_places_per_nm2": 2.25, "r²SCAN": {"site_without_the_guest": {"neighbours": "13 Mo at a mean 2.85 Å", "Voronoi_volume_A3": 15.2}, "guest_to_neighbours_A": {"Mo": [2.52, 2.54, 2.58, 2.61, 2.77, 2.77, 2.77, 2.77, 2.84, 3.03, 3.12, 3.14]}, "guest_Voronoi_volume_A3": 14.7, "largest_move_of_the_host_A": 0.25, "guest_Bader_charge_e": -1.04, "segregation_energy_eV": -0.85}}, {"form": "in place of Mo, 1.4 Å from the plane (the roomiest site)", "such_places_per_nm2": 2.25, "r²SCAN": {"site_without_the_guest": {"neighbours": "15 Mo at a mean 3.06 Å", "Voronoi_volume_A3": 18.1}, "guest_off_that_site_A": 0.46, "guest_to_neighbours_A": {"Mo": [2.56, 2.56, 2.63, 2.64, 2.64, 2.71, 2.72, 3.03, 3.09, 3.15, 3.18]}, "guest_Voronoi_volume_A3": 16.3, "largest_move_of_the_host_A": 1.23, "guest_Bader_charge_e": -0.99, "segregation_energy_eV": -0.27}}], "lowest_form": {"segregation_energy_eV": {"r²SCAN": -2.47, "PBEsol": -2.29, "RPBE": -2.33}, "agreement": "The methods agree on the sign. In r²SCAN, PBEsol and RPBE the boundary binds the guest. They span 0.18 eV, or 7% of the largest."}, "cohesion": {"method": "The cell is parted at the weakest cut that was found for the clean boundary (others may be as weak) by 13 Å of vacuum, with a dipole correction, and relaxed. The change in the work of separation is the guest's energy on the faces less that in its lowest form at the boundary (Rice and Wang's measure), so a positive one strengthens it and a negative one embrittles it. This is ideal brittle parting, with no plasticity, and it matters only as far as the guest gathers there. r²SCAN relaxed 3 of the potential's forms on the faces. Some places that would also draw an added Mo atom out of the perfect crystal aren't counted for an added guest.", "lab_check": "This sort passed its lab check, of the sign of a guest's effect on cohesion in metals. Most of those measurements are loose, and the size of the change is unchecked.", "with_the_guest_in_its_lowest_form_on_or_just_under_either_face": {"form": "added, 0.4 Å beyond the outermost plane of a face", "r²SCAN": {"guest_to_neighbours_A": {"Mo": [2.46, 2.47, 2.55, 2.56, 2.66]}, "largest_move_of_the_host_A": 0.16, "guest_Bader_charge_e": -1.04, "change_in_work_function_eV": 0.13, "segregation_energy_eV": -3.39}, "change_in_work_of_separation_eV_per_guest": {"r²SCAN": -0.93, "PBEsol": -0.73, "RPBE": -0.8}, "at_this_coverage": {"r²SCAN": {"J_m2": -0.17, "percent_of_the_clean_work": -3.6}}, "agreement": "The methods agree on the sign. In r²SCAN, PBEsol and RPBE it lowers the work of separation of the boundary. They span 0.20 eV, or 22% of the largest."}, "with_the_guest_left_where_that_cut_finds_it": {"form": "in place of Mo, 0.2 Å beneath the outermost plane of a face", "r²SCAN": {"site_without_the_guest": {"neighbours": "5 Mo at a mean 2.63 Å"}, "guest_to_neighbours_A": {"Mo": [2.47, 2.51, 2.52, 2.57, 2.69]}, "largest_move_of_the_host_A": 0.07, "guest_Bader_charge_e": -1.01, "change_in_work_function_eV": 0.08, "segregation_energy_eV": -3.11}, "change_in_work_of_separation_eV_per_guest": {"r²SCAN": -0.64, "PBEsol": -0.49, "RPBE": -0.54}, "at_this_coverage": {"r²SCAN": {"J_m2": -0.12, "percent_of_the_clean_work": -2.5}}, "agreement": "The methods agree on the sign. In r²SCAN, PBEsol and RPBE it lowers the work of this parting, which isn't the easiest. They span 0.15 eV, or 23% of the largest."}}, "structure": {"about": "The lowest form at the boundary, relaxed in r²SCAN, in Å, from the guest outwards. The boundary is normal to z.", "cell": [[12.603, 0.0, 0.0], [0.0, 7.045, 0.0], [0.0, 0.0, 26.192]], "atoms": "P 0.00 0.00 0.00; Mo 0.01 -1.77 1.68; Mo -1.50 0.78 -1.81; Mo 1.55 0.78 -1.80; Mo 2.35 0.52 0.67; Mo -2.38 0.52 0.64; Mo 0.01 2.56 -0.12; Mo -1.53 -2.06 -0.43; Mo 1.56 -2.06 -0.43; Mo 0.02 -1.37 -2.49; Mo 0.00 0.97 2.68; Mo -1.59 3.01 2.11; Mo 1.59 3.01 2.12; Mo -3.18 -1.88 1.66; Mo 3.19 -1.89 1.67; Mo 0.02 1.51 -3.84; Mo -1.59 -1.18 3.66; Mo -3.11 -1.34 -2.43; Mo 1.59 -1.18 3.66; Mo 3.15 -1.33 -2.41; Mo -3.10 2.89 -0.80; Mo 3.13 2.88 -0.78; Mo -3.18 0.92 3.04; Mo 3.18 0.92 3.06; Mo -1.55 -0.63 -4.55; Mo 1.61 -0.63 -4.54; Mo -1.55 -3.49 -3.07; Mo 1.60 -3.49 -3.06; Mo -4.62 0.80 -1.67; Mo 4.92 0.50 0.88; Mo 4.70 0.80 -1.65; Mo -4.97 0.50 0.84; Mo -4.68 -1.92 -0.40; Mo 4.72 -1.92 -0.39; Mo -3.13 1.52 -3.79; Mo 3.18 1.52 -3.78; Mo 0.00 -3.35 4.28; Mo -1.55 1.62 5.01; Mo 1.56 1.62 5.02; Mo 0.00 -0.50 5.70; Mo 0.03 -2.74 -5.22; Mo -4.71 2.97 2.12; Mo 4.72 2.98 2.14; Mo -4.74 -1.22 3.70; Mo 4.74 -1.22 3.71; Mo -3.15 -3.34 4.34; Mo 3.16 -3.34 4.36; Mo -4.69 -0.62 -4.48; Mo 1.60 2.21 -5.92; Mo -1.55 2.21 -5.94; Mo 4.75 -0.62 -4.47; Mo -4.71 -3.46 -3.03; Mo -3.15 -0.52 5.78; Mo 4.76 -3.46 -3.02; Mo 3.15 -0.52 5.79; Mo 0.03 0.11 -6.64; Mo -3.12 -2.73 -5.20; Mo 3.18 -2.73 -5.18; Mo -6.30 -1.93 1.67; Mo -6.28 -1.29 -2.39; Mo -6.29 2.85 -0.77; Mo -6.30 0.92 3.11; Mo -4.72 1.61 5.09; Mo -1.58 -2.63 6.44; Mo 4.73 1.60 5.10; Mo 1.58 -2.63 6.45; Mo -3.12 0.11 -6.63; Mo 3.18 0.12 -6.61; Mo -6.27 1.52 -3.75; Mo 0.00 2.30 7.13; Mo 1.60 -1.99 -7.32; Mo -1.55 -1.99 -7.34; Mo -4.70 2.22 -5.88; Mo 4.76 2.22 -5.87; Mo -1.57 0.19 7.86; Mo 1.57 0.19 7.87; Mo -3.15 2.30 7.17; Mo 3.15 2.30 7.19; Mo 6.30 -3.35 4.38; Mo -4.73 -2.64 6.48; Mo 4.72 -2.64 6.49; Mo 0.03 2.92 -8.05; Mo -6.27 -2.72 -5.17; Mo -6.30 -0.54 5.83; Mo 0.00 -1.91 8.52; Mo -4.70 -1.99 -7.28; Mo 4.76 -1.98 -7.26; Mo 1.61 0.85 -8.76; Mo -1.54 0.86 -8.79; Mo -3.11 2.92 -8.03; Mo -6.27 0.12 -6.59; Mo 3.18 2.93 -8.01; Mo -4.72 0.18 7.91; Mo 4.72 0.18 7.92; Mo -3.15 -1.92 8.56; Mo 3.15 -1.92 8.58; Mo 0.04 -1.28 -9.43; Mo 6.30 2.29 7.22; Mo -1.58 2.98 9.26; Mo 1.58 2.98 9.28; Mo -4.69 0.84 -8.73; Mo 4.76 0.85 -8.71; Mo 3.21 -1.27 -9.39; Mo -3.13 -1.28 -9.41; Mo 0.00 0.89 9.98; Mo -3.15 0.89 10.01; Mo 3.15 0.90 10.03; Mo -6.27 2.93 -7.99; Mo 1.66 -3.39 -10.09; Mo -1.56 -1.24 10.63; Mo 1.56 -1.23 10.65; Mo -1.56 -3.38 -10.18; Mo 6.30 -1.93 8.62; Mo -4.74 2.98 9.31; Mo 4.72 2.98 9.32; Mo 0.01 1.65 -11.05; Mo -6.28 -1.28 -9.37; Mo 3.16 1.59 -10.98; Mo 1.63 -0.60 -11.43; Mo -3.08 1.61 -11.03; Mo 4.76 -3.41 -9.98; Mo -4.71 -3.41 -10.01; Mo -1.56 -0.64 -11.45; Mo 0.00 -3.38 11.24; Mo -4.71 -1.24 10.68; Mo 4.72 -1.24 10.70; Mo 6.30 0.90 10.07; Mo -3.13 -3.38 11.27; Mo 3.10 -3.37 11.35; Mo -4.73 -0.61 -11.42; Mo 4.77 -0.56 -11.41; Mo -1.60 1.56 12.22; Mo 1.60 1.59 12.26; Mo -0.01 -0.56 12.69; Mo -6.25 1.56 -10.95; Mo 1.13 -3.02 -12.59; Mo -3.11 -0.61 12.69; Mo 3.13 -0.60 12.70; Mo -1.43 -3.02 -12.75; Mo 3.63 -3.02 -12.33; Mo -4.76 1.61 12.30; Mo 4.75 1.65 12.33; Mo -3.92 -3.11 -12.46; Mo -6.29 -3.35 11.45; Mo 6.19 -3.02 -12.17; Mo -6.28 -0.64 12.72"}, "run_times": ["relaxations with the learned potential PET-MAD, which propose the guest's sites, 3 runs (128 to 146 atoms): 111 to 552 s each on 16 vCPUs (AMD EPYC).", "r²SCAN relaxation, 20 runs (128 to 147 atoms): 177 to 1,585 s each on 8 vCPUs (AMD EPYC, Intel Xeon).", "r²SCAN single point, with a search for lower electronic states, in the DFT code, 9 runs (128 to 147 atoms): 340 to 1,357 s each on 16 vCPUs (AMD EPYC, Intel Xeon).", "r²SCAN single point, with a search for lower electronic states, in the DFT code, 4 runs (128 to 147 atoms): 34 to 72 s each on one H200.", "PBEsol stresses of the perfect crystal, for its lattice, in the DFT code (1 atoms): 5 s on 16 vCPUs (AMD EPYC).", "PBEsol single point, with a search for lower electronic states, in the DFT code, 6 runs (128 to 147 atoms): 21 to 32 s each on one H200.", "PBEsol single point, with a search for lower electronic states, in the DFT code (128 atoms): 144 s on 16 vCPUs (AMD EPYC).", "RPBE stresses of the perfect crystal, for its lattice, in the DFT code (1 atoms): 4 s on 16 vCPUs (AMD EPYC).", "RPBE single point, with a search for lower electronic states, in the DFT code, 6 runs (128 to 147 atoms): 16 to 29 s each on one H200.", "RPBE single point, with a search for lower electronic states, in the DFT code (128 atoms): 100 s on 16 vCPUs (AMD EPYC).", "r²SCAN relaxation, 5 runs (146 to 147 atoms): 13 to 14 s each on one H200.", "r²SCAN single point, with a search for lower electronic states, in the DFT code (146 atoms): 79 s on one H100."]}